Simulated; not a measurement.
{"formula": "Ag4MgPd3O8", "space_group": "C2/m", "property": "Bader charges", "method": {"name": "r²SCAN, with Bader's analysis of the density", "program": "our DFT code", "known_error": "In our tests on over 100 crystals, our DFT code's and VASP's mean charges of an element differed by 0.01 e in the median, and by about 0.3 e at most, in perchlorates, where our DFT code's match a calculation with all the electrons."}, "notes": ["Sites are numbered by element in the order of the structure's list, and are given only where an element's atoms differ by 0.05 e or more.", "A Bader charge is not an oxidation state: in a salt it's usually smaller, and in an alloy it also counts how the atoms share the space.", "Our own script averages the atoms' charges, and gives any maximum of the density on a bond between two like atoms of a non-metal or metalloid to those atoms.", "Electrons between the atoms, as in an electride, count as an atom's unless the density has a maximum there.", "The remaining notes are on the crystal's structure and ground state.", "Without a U, r²SCAN can turn an insulating oxide or halide with moments into a metal.", "r²SCAN can give a metal moments that are too large, or that the real one lacks, and can choose the wrong order."], "caution": "The crystal's structure or ground state is in some doubt; see the notes after the results.", "structure": {"cell": {"a": 10.81, "b": 6.149, "c": 7.175, "beta": 119.46}, "sites": [["Ag", "2a", 0, 0, 0], ["Ag", "2b", 0, 0.5, 0], ["Ag", "4e", 0.25, 0.25, 0], ["Mg", "2c", 0, 0, 0.5], ["Pd", "2d", 0, 0.5, 0.5], ["Pd", "4f", 0.25, 0.25, 0.5], ["O", "4i", 0.1142, 0, 0.3338], ["O", "4i", 0.3754, 0, 0.6741], ["O", "8j", 0.1394, 0.2554, 0.662]], "relaxed_in": "r²SCAN", "starting_structure": "a guess, made by putting other elements into another crystal's structure, and relaxing or resizing it with learned potentials"}, "values": {"mean_charges_e": {"Ag": 0.52, "Mg": 1.76, "Pd": 1.35, "O": -0.98}, "charges_of_unlike_sites_e": {"Pd1": 1.25, "Pd2": 1.4, "O1": -1.01, "O2": -0.89, "O3": -1.02}, "mean_basin_volumes_Å3": {"Ag": 19.2, "Mg": 4.7, "Pd": 11.7, "O": 11.4}}, "ground_state": {"method": "r²SCAN", "program": "our DFT code", "energy_above_hull_meV_per_atom": 0, "magnetic_order": "ferromagnetic", "kind_of_order_is_decided_in_this_method": false}, "notes_on_the_results": {"notes": ["The remaining notes are on the crystal's structure and ground state.", "The crystal's relaxation began in space group R-3m with 16 atoms in the primitive cell, and didn't keep that symmetry.", "The magnetic order is undecided, since the orders that were compared may have ended in different structures or states."]}, "run_times": {"this_property": ["Our DFT code, r²SCAN single point with Bader charges (16 atoms, 1,350 k-points, spin-polarised): 2.8 min on 16 vCPUs (AMD EPYC)."]}}